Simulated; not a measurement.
{"formula": "Ni12In3Sb", "space_group": "P4/mmm", "property": "magnetic ground state among collinear orders", "method": {"name": "r²SCAN", "program": "dft", "known_error": "On metals of V to Ni other than oxides and halides in our tests, it told rightly whether a magnet has a net moment or is an antiferromagnet in 82 of 96, made strong magnets' net moments 14% too large on average, and gave moments to 13 of 22 that have no magnetic order. Its competing phases and elements may have used any of our builds. Put on one zero, their energies agreed within 0.13 meV per atom in nine of ten, but about one magnetic run in fifty ended in another state."}, "notes": ["The moments are spins alone, and a site's is that within a sphere whose radius is about 0.4 of its atom's shortest bond.", "A label such as Ni1 counts that element's sites, in the structure's order.", "The values with spin–orbit coupling rest on a further run, with no atom moved and the spins started along c. All the others leave it out.", "Plain r²SCAN's moments in the antiferromagnetic metals that we tested were about right where the measured ones are large, but 1 to 2 μB too high where those are about 2 μB or less. Plain r²SCAN also gives moments, small or large, to many metals that have no magnetic order."], "caution": "Some of these results are doubtful; see the notes after them.", "values": {"magnetic_order": "antiferromagnetic", "kind_of_order_is_decided_in_this_method": false, "net_moment_μB_per_formula_unit": 0.0, "site_moments_μB": {"Ni1": [0.4, -0.4], "Ni3": [0.3, -0.3], "Ni4": [0.37, -0.37], "Ni5": [0.2, -0.2]}, "with_spin_orbit": {"sizes_of_spin_moments_μB": {"Ni": {"from": 0.0, "to": 0.39}}}, "without_it_on_the_same_k_points": {"sizes_of_spin_moments_μB": {"Ni": {"from": 0.0, "to": 0.39}}}, "list_of_orders": [{"order": "the ground state's order (spins opposed in all of the Ni5–Ni5 pairs at 3.64 Å, none of the Ni1–Ni1 pairs at 3.69 Å, none of the bridged Ni5–Ni5 pairs at 3.69 Å, none of the Ni4–Ni4 pairs at 3.69 Å and none of the Ni1–Ni3 pairs at 3.72 Å)", "energy_meV_per_magnetic_atom": -0.6}, {"order": "parallel spins (0.3 μB on only 7/11 of the Ni)", "energy_meV_per_magnetic_atom": 0}, {"order": "spins opposed in all of the Ni5–Ni5 pairs at 3.64 Å, none of the bridged Ni5–Ni5 pairs at 3.69 Å and 1/5 of the Ni4–Ni4 pairs at 3.69 Å (0.3 μB on only 10/11 of the Ni)", "energy_meV_per_magnetic_atom": 4.5}]}, "structure": {"cell": {"a": 3.692, "c": 14.795}, "sites": [["Ni", "1a", 0, 0, 0], ["Ni", "1b", 0, 0, 0.5], ["Ni", "2g", 0, 0, 0.2518], ["Ni", "4i", 0, 0.5, 0.1251], ["Ni", "4i", 0, 0.5, 0.3769], ["In", "1c", 0.5, 0.5, 0], ["In", "2h", 0.5, 0.5, 0.2499], ["Sb", "1d", 0.5, 0.5, 0.5]], "relaxed_in": "r²SCAN", "starting_structure": "a guess, made by putting other elements into a known structure and scaling its cell"}, "ground_state": {"method": "r²SCAN", "program": "dft", "energy_above_hull_meV_per_atom": 57}, "notes_on_the_results": {"notes": ["By their coarse meshes of k-points, the list's energies can be several meV off.", "The magnetic order is undecided, since the lowest states are too close to rank with confidence. One of them has a net moment of 2.4 μB per formula unit, and the values are for another. Spins are parallel out to 2.63 Å, and opposed in all of the Ni5–Ni5 pairs at 3.64 Å and in none of the Ni1–Ni1 pairs at 3.69 Å. DFT often gives a metal weak moments that the real one lacks, so this one's may not be real.", "This is the lowest state found from 39 collinear starts. The list's distances and energies, per magnetic atom, are from rougher runs with fewer k-points, on the structure relaxed from parallel spins. With the full k-points, and relaxed only where that promised a gain, this state lies 0.7 meV per magnetic atom below parallel spins. Relaxing this order promised next to no gain, so its structure is the one to which the parallel start relaxed. The list leaves out further states, from +12.6 up. The atoms that count as magnetic here are 11/12 of the Ni."]}}